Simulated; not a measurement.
{"material": "P6₃mc ZnO(0001)A on F-43m BP(111)B", "family": "junctions of semiconductors and insulators", "design": {"substrate": "BP", "film": "ZnO", "fit": 1}, "method": "One abrupt interface between two stoichiometric slabs in vacuum, at 0 K, with the film strained to the substrate. Indices are on the axes of each space group's standard setting. Each crystal was relaxed beforehand in r²SCAN+rVV10 in VASP. The learned potential PET-MAD ranked its faces and endings, and with D3 chose the arrangement, and but for magnetic metals and some other magnets set the film's thinning and inner displacements and each slab's far face, which DFT holds as they are. r²SCAN+rVV10 in our DFT code (PAW, 480 eV, dipole correction) relaxed up to 6 Å on each side of the interface, and the same atoms of each slab alone, for up to three pairs of endings. The values are those of the pair with the highest work of separation less the cost of its two cuts, which is the potential's less what the bare slabs gain in DFT. Band edges are those of the unstrained bulk crystals in HSE06, plus any spin–orbit shift from r²SCAN in VASP, lined up by the atoms' potentials in each slab's middle, and followed to the interface along any field there.", "check_against_measurements": {"summary": "The valence offsets were compared with published measurements on 103 pairs, whatever face was measured, and the conduction offsets on 40, many of them derived from measured gaps. They were 0.91 and 0.93 eV off (root mean square). Half of the valence offsets were within 0.38 eV, but 19 missed by over 1 eV, and the worst by 3.9 eV. Sorted afterwards, those with a face that is said to be made neutral by a partly filled plane, or with a warning of a field, did no better than predicting no change, and those with a gap of over 6 eV were about 1.2 eV off. The work and the dipole are unchecked. About a fifth of the library was added after this comparison: most of its magnets, ordered alloys and semimetals, every crystal of over 24 atoms, and those with Pr, Nd or a noble gas.", "properties": {"valence offset": {"bar": "missed, with a mean error in a change of 0.92 eV, against a bar of 0.35 and 1.76 for predicting no change", "least_change_taken_as_resolved": "0.95 eV"}, "conduction offset": {"bar": "missed, with a mean error in a change of 0.70 eV, against a bar of 0.35 and 1.42 for predicting no change", "least_change_taken_as_resolved": "0.95 eV"}}}, "known_limit": "Our DFT code often warns that a k-mesh, which is shifted off Γ, lacks the crystal's symmetry. For 107 bulk crystals with that warning, the HSE06 gaps were within 0.1 eV of VASP's. Its effect on the slabs is untested.", "warnings": ["Nothing tests how far the two crystals would react in time, or whether this interface could be grown. Other faces, endings or oxygen contents can give very different values."], "caution": "Some of these results are doubtful; see the notes after them.", "substrate": {"formula": "BP", "space_group": "F-43m", "lattice_lengths_A": [4.527, 4.527, 4.527], "face": "(111)B", "cells_in_the_ending": 4, "outer_planes_before_relaxing": "B, P₄ at 2.0 Å, B₄ at 2.6 Å", "on_the_relaxed_bare_face": "each element's outermost atom lies at a depth of 0.0 Å for B and 0.6 Å for P", "hse06_gap_eV": 1.95, "r2scan_rvv10_gap_without_spin_orbit_coupling_eV": 1.38, "spin_orbit_coupling_included": false, "bare_ionisation_energy_eV": 5.72, "bare_electron_affinity_eV": 3.77}, "film": {"formula": "ZnO", "space_group": "P6_3mc", "lattice_lengths_A": [3.232, 3.232, 5.202], "face": "(0001)A", "cells_in_the_ending": 4, "outer_planes_before_relaxing": "Zn₃, O₄ at 0.6 Å, Zn₄ at 2.6 Å", "on_the_relaxed_bare_face": "each element's outermost atom lies at a depth of 0.0 Å for Zn and 0.3 Å for O", "note": "The lattice lengths are the unstrained crystal's, and the bare levels the strained film's.", "hse06_gap_eV": 2.52, "r2scan_rvv10_gap_without_spin_orbit_coupling_eV": 1.19, "spin_orbit_coupling_included": true, "bare_ionisation_energy_eV": 6.1, "bare_electron_affinity_eV": 3.57}, "fit": "4 cells of ZnO(0001)A on 4 of BP(111)B, with [1-210] along [10-1], in 35.5 Å² and 144 atoms; the film is strained by −1.0% and −1.0% in the plane and +0.9% along its normal", "values": {"valence_offset_eV": -2.4, "conduction_offset_eV": -1.83, "work_of_separation_J_per_m2": 3.81, "shortest_distance_across_A": 1.51, "interface_dipole_eV": -2.03, "alignment": "staggered (type II), with the lower conduction edge in ZnO and the higher valence edge in BP"}, "standard_errors": {"valence_offset_eV": 0.2, "conduction_offset_eV": 0.2, "interface_dipole_eV": 0.2}, "definitions": {"valence_offset_eV": "The film's valence edge less the substrate's.", "conduction_offset_eV": "The film's conduction edge less the substrate's.", "work_of_separation_J_per_m2": "The energy to part the interface into two relaxed slabs, with the film still strained.", "shortest_distance_across_A": "The shortest distance between an atom of the substrate and one of the film.", "interface_dipole_eV": "How far joining raises the film's levels against the substrate's, from where a common vacuum level puts them.", "standard_errors": "Rough allowances for tied endings, a field in a slab, charge in r²SCAN's bands or a semimetal's gap on the k-mesh. They aren't statistical, and leave out the method's own error."}, "search": ["the learned potential PET-MAD, with D3's dispersion, relaxed 64 placings of 4 pairs of endings, and has a work of separation of 3.85 J/m² for this one", "BP(111)B is made neutral by a partly filled outer plane, and ends, before relaxing and in 4 cells of its face, in B, P₄ at 2.0 Å, B₄ at 2.6 Å", "ZnO(0001)A is made neutral by a partly filled outer plane, and ends, before relaxing and in 4 cells of its face, in Zn₃, O₄ at 0.6 Å, Zn₄ at 2.6 Å"], "other_endings": ["in the same DFT with BP ending in P₃, B₄ at 0.7 Å, P₄ at 2.6 Å and ZnO ending in O, Zn₄ at 2.0 Å, O₄ at 2.6 Å, which ranks 0.67 J/m² behind: valence offset −1.60 eV, conduction offset −1.03 eV, dipole −0.56 eV and work of separation 3.15 J/m², with a bare ionisation energy of 6.45 eV for BP, a bare ionisation energy of 7.49 eV for ZnO and O–B nearest across (its joined cell's furthest atom, of O, moved 0.57 Å; less sure, for a field in a slab, states deep in a bare slab's gap and a rearranged bare slab)"], "bonding": "shortest distance across 1.51 Å (O–B, the film's atom first); contacts within 1.17 times their covalent radii and 0.7 Å of both atoms' shortest: O–B 8.5 per nm² at 1.51 Å, Zn–P 8.5 per nm² at 2.27 Å", "structure": {"cell_A": [[6.402, 0.0, 0.0], [-3.201, 5.544, 0.0], [0.0, 0.0, 60.48]], "symbols": "B B B P P P P B B B B P P P P B B B B P P P P B B B B P P P P B B B B P P P P B B B B P P P P B B B B P P P P B B B B P P P P B B B B P P P P B Zn O O O O Zn Zn Zn Zn O O O O Zn Zn Zn Zn O O O O Zn Zn Zn Zn O O O O Zn Zn Zn Zn O O O O Zn Zn Zn Zn O O O O Zn Zn Zn Zn O O O O Zn Zn Zn Zn O O O O Zn Zn Zn Zn O O O O Zn Zn Zn", "substrate_atoms": 72, "positions_from_the_learned_potential_A": [[-1.55, 2.75, 7.29], [0.0, 0.06, 7.29], [1.55, 2.75, 7.29], [1.67, 0.9, 7.47], [-0.0, 3.78, 7.47], [4.74, 0.89, 7.47], [3.2, 3.7, 7.52], [0.0, 3.71, 9.51], [1.61, 0.92, 9.51], [3.2, 3.7, 9.56], [4.8, 0.92, 9.51], [3.2, 1.84, 10.17], [1.6, 4.63, 10.17], [0.0, 1.85, 10.15], [-1.59, 4.62, 10.17], [1.6, 4.62, 12.13], [3.2, 1.85, 12.13], [-1.6, 4.62, 12.13], [0.0, 1.85, 12.13], [-1.6, 2.77, 12.78], [-0.0, 0.0, 12.78], [1.6, 2.77, 12.78], [3.2, 0.0, 12.78], [0.0, 0.0, 14.74], [4.8, 2.77, 14.74], [3.2, 0.0, 14.74], [1.6, 2.77, 14.74], [0.0, 3.7, 15.39], [1.6, 0.92, 15.39], [3.2, 3.7, 15.39], [4.8, 0.92, 15.39], [1.6, 0.92, 17.35], [-0.0, 3.7, 17.35], [4.8, 0.92, 17.35], [3.2, 3.7, 17.35], [1.6, 4.62, 18.01], [3.2, 1.85, 18.01], [-1.6, 4.62, 18.01], [0.0, 1.85, 18.01], [3.2, 1.85, 19.97], [1.6, 4.62, 19.97], [-0.0, 1.85, 19.97], [-1.6, 4.62, 19.97], [0.0, 0.0, 20.62], [4.8, 2.77, 20.62], [3.2, 0.0, 20.62], [1.6, 2.77, 20.62], [-1.6, 2.77, 22.58], [-0.0, 0.0, 22.58], [1.6, 2.77, 22.58], [3.2, 0.0, 22.58], [1.6, 0.92, 23.23], [-0.0, 3.7, 23.23], [4.8, 0.92, 23.23], [3.2, 3.7, 23.23], [-0.0, 3.69, 25.18], [1.6, 0.93, 25.18], [3.19, 3.69, 25.18], [4.8, 0.92, 25.21], [3.18, 1.85, 25.86], [1.6, 4.6, 25.86], [0.01, 1.85, 25.86], [-1.61, 4.62, 25.82], [1.59, 4.59, 27.83], [3.17, 1.86, 27.83], [-1.61, 4.62, 27.76], [0.02, 1.86, 27.83], [4.79, 2.78, 28.4], [3.2, 5.54, 28.4], [1.59, 2.77, 28.61], [-0.02, 5.54, 28.4], [1.59, 2.77, 30.83], [-1.62, 4.61, 53.19], [3.28, 3.73, 52.34], [1.59, 0.81, 52.34], [4.79, 0.91, 52.26], [-0.11, 3.74, 52.34], [1.59, 2.76, 51.93], [6.28, 0.05, 51.54], [3.3, 0.05, 51.54], [4.79, 2.63, 51.54], [1.59, 2.76, 49.85], [3.19, 5.53, 49.6], [-0.01, 5.53, 49.6], [4.79, 2.76, 49.6], [3.15, 3.66, 49.03], [1.59, 0.96, 49.03], [4.79, 0.91, 48.98], [0.03, 3.66, 49.03], [3.19, 3.68, 47.05], [1.59, 0.91, 47.05], [4.79, 0.91, 47.05], [-0.01, 3.68, 47.05], [1.59, 2.76, 46.39], [3.19, 5.53, 46.39], [-0.01, 5.53, 46.39], [4.79, 2.76, 46.39], [1.59, 2.76, 44.42], [3.19, 5.53, 44.42], [-0.01, 5.53, 44.42], [4.79, 2.76, 44.42], [3.19, 3.68, 43.77], [1.59, 0.91, 43.77], [4.79, 0.91, 43.77], [-0.01, 3.68, 43.77], [3.19, 3.68, 41.8], [1.59, 0.91, 41.8], [4.79, 0.91, 41.8], [-0.01, 3.68, 41.8], [1.59, 2.76, 41.14], [3.19, 5.53, 41.14], [-0.01, 5.53, 41.14], [4.79, 2.76, 41.14], [1.59, 2.76, 39.17], [3.19, 5.53, 39.17], [-0.01, 5.53, 39.17], [4.79, 2.76, 39.17], [3.19, 3.68, 38.52], [1.59, 0.91, 38.52], [4.79, 0.91, 38.52], [-0.01, 3.68, 38.52], [3.19, 3.68, 36.55], [1.59, 0.91, 36.55], [4.79, 0.91, 36.55], [-0.01, 3.68, 36.55], [1.59, 2.76, 35.89], [3.19, 5.53, 35.89], [-0.01, 5.53, 35.89], [4.79, 2.76, 35.89], [1.59, 2.76, 33.95], [-3.18, 5.52, 33.88], [-0.04, 5.52, 33.88], [-1.61, 2.8, 33.88], [3.15, 3.66, 33.26], [1.59, 0.96, 33.26], [4.79, 0.91, 33.4], [0.03, 3.66, 33.26], [2.84, 3.49, 31.27], [1.59, 1.33, 31.27], [4.79, 0.92, 31.45], [0.35, 3.49, 31.27], [6.33, 0.02, 30.65], [3.24, 0.03, 30.65], [4.8, 2.7, 30.65]], "relaxed_positions_A": [[-1.55, 2.75, 7.29], [0.0, 0.06, 7.29], [1.55, 2.75, 7.29], [1.67, 0.9, 7.47], [-0.0, 3.78, 7.47], [4.74, 0.89, 7.47], [3.2, 3.7, 7.52], [0.0, 3.71, 9.51], [1.61, 0.92, 9.51], [3.2, 3.7, 9.56], [4.8, 0.92, 9.51], [3.2, 1.84, 10.17], [1.6, 4.63, 10.17], [0.0, 1.85, 10.15], [-1.59, 4.62, 10.17], [1.6, 4.62, 12.13], [3.2, 1.85, 12.13], [-1.6, 4.62, 12.13], [0.0, 1.85, 12.13], [-1.6, 2.77, 12.78], [0.0, 0.0, 12.78], [1.6, 2.77, 12.78], [3.2, 0.0, 12.78], [0.0, 0.0, 14.74], [4.8, 2.77, 14.74], [3.2, 0.0, 14.74], [1.6, 2.77, 14.74], [0.0, 3.7, 15.39], [1.6, 0.92, 15.39], [3.2, 3.7, 15.39], [4.8, 0.92, 15.39], [1.6, 0.92, 17.35], [0.0, 3.7, 17.35], [4.8, 0.92, 17.35], [3.2, 3.7, 17.35], [1.6, 4.62, 18.01], [3.2, 1.85, 18.01], [-1.6, 4.62, 18.01], [0.0, 1.85, 18.01], [3.2, 1.85, 19.97], [1.6, 4.62, 19.97], [0.0, 1.85, 19.97], [-1.6, 4.62, 19.97], [0.0, 0.0, 20.62], [4.8, 2.77, 20.62], [3.2, 0.0, 20.62], [1.6, 2.77, 20.62], [-1.6, 2.77, 22.58], [0.0, 0.0, 22.58], [1.6, 2.77, 22.58], [3.2, 0.0, 22.58], [1.6, 0.92, 23.23], [0.0, 3.7, 23.23], [4.8, 0.92, 23.23], [3.2, 3.7, 23.23], [0.0, 3.69, 25.19], [1.6, 0.93, 25.19], [3.2, 3.69, 25.19], [4.8, 0.92, 25.22], [3.19, 1.85, 25.86], [1.6, 4.61, 25.86], [0.01, 1.85, 25.86], [-1.6, 4.62, 25.82], [1.6, 4.6, 27.83], [3.18, 1.86, 27.83], [-1.6, 4.62, 27.77], [0.02, 1.86, 27.83], [4.8, 2.78, 28.41], [3.21, 5.54, 28.41], [1.6, 2.77, 28.6], [-0.01, 5.54, 28.41], [1.6, 2.77, 30.87], [-1.61, 4.62, 53.23], [3.28, 3.74, 52.38], [1.59, 0.81, 52.38], [4.79, 0.92, 52.3], [-0.1, 3.74, 52.38], [1.59, 2.77, 51.97], [6.28, 0.06, 51.58], [3.3, 0.06, 51.58], [4.79, 2.64, 51.58], [1.59, 2.77, 49.88], [3.2, 5.54, 49.64], [-0.01, 5.54, 49.64], [4.8, 2.77, 49.64], [3.16, 3.67, 49.06], [1.6, 0.96, 49.06], [4.8, 0.92, 49.02], [0.03, 3.67, 49.06], [3.2, 3.69, 47.08], [1.6, 0.92, 47.08], [4.8, 0.92, 47.08], [-0.01, 3.69, 47.08], [1.59, 2.77, 46.43], [3.2, 5.54, 46.43], [-0.01, 5.54, 46.43], [4.8, 2.77, 46.43], [1.6, 2.77, 44.46], [3.2, 5.54, 44.46], [-0.01, 5.54, 44.46], [4.8, 2.77, 44.46], [3.2, 3.69, 43.8], [1.59, 0.92, 43.8], [4.8, 0.92, 43.8], [-0.01, 3.69, 43.8], [3.2, 3.69, 41.83], [1.6, 0.92, 41.83], [4.8, 0.92, 41.83], [-0.01, 3.69, 41.83], [1.59, 2.77, 41.18], [3.2, 5.54, 41.18], [-0.01, 5.54, 41.18], [4.8, 2.77, 41.18], [1.6, 2.77, 39.21], [3.2, 5.54, 39.21], [-0.01, 5.54, 39.21], [4.8, 2.77, 39.21], [3.2, 3.69, 38.55], [1.59, 0.92, 38.55], [4.8, 0.92, 38.55], [-0.01, 3.69, 38.55], [3.2, 3.69, 36.59], [1.6, 0.92, 36.59], [4.8, 0.92, 36.59], [-0.01, 3.69, 36.59], [1.59, 2.77, 35.93], [3.2, 5.54, 35.93], [-0.01, 5.54, 35.93], [4.8, 2.77, 35.93], [1.6, 2.77, 34.01], [-3.17, 5.52, 33.93], [-0.04, 5.52, 33.93], [-1.61, 2.81, 33.93], [3.16, 3.67, 33.28], [1.59, 0.96, 33.28], [4.8, 0.92, 33.42], [0.03, 3.67, 33.28], [2.85, 3.49, 31.3], [1.6, 1.33, 31.3], [4.8, 0.92, 31.48], [0.35, 3.49, 31.3], [6.34, 0.02, 30.68], [3.25, 0.03, 30.68], [4.8, 2.7, 30.68]], "largest_force_eV_per_A": 0.013}, "notes_on_the_results": {"warnings": ["The slab of BP carries a field, by which its levels are put 0.62 eV higher at the interface than in its middle. The values are less sure for that.", "Alone, the slab of BP has states deep in its gap, as a face that isn't fully reconstructed does. Its bare levels, the dipole and the work may therefore be far from a real surface's, and so may the line-up where the crystals hardly bond.", "The slab of ZnO carries a field, by which its levels are put 0.21 eV lower at the interface than in its middle. The values are less sure for that.", "Alone, the slab of ZnO has states deep in its gap, as a face that isn't fully reconstructed does. Its bare levels, the dipole and the work may therefore be far from a real surface's, and so may the line-up where the crystals hardly bond.", "In r²SCAN's narrower gaps the two crystals' bands overlap, so charge that passes between them may make the offsets too small.", "Alone, the slab of BP has rearranged, moving an atom of B by 2.2 Å. Its bare levels are that slab's, and the work is measured against it."]}, "run_times": ["structure search with the learned potential PET-MAD and D3 (144 atoms): 714 s on 16 vCPUs (AMD EPYC).", "r²SCAN+rVV10 potentials and edges of a bulk crystal in our DFT code, 2 runs (2 to 4 atoms): 4 to 6 s each on 16 vCPUs (AMD EPYC, Intel Xeon).", "HSE06 band edges of a bulk crystal in our DFT code, 2 runs (2 to 4 atoms): 7 to 13 s each on 16 vCPUs (Intel Xeon).", "r²SCAN+rVV10 relaxation of a slab in our DFT code, 6 runs (72 to 144 atoms): 45 to 440 s each on 16 vCPUs (AMD EPYC).", "r²SCAN+rVV10 single point of a slab in our DFT code, 6 runs (72 to 144 atoms): 32 to 139 s each on 16 vCPUs (AMD EPYC)."]}